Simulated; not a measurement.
{"reaction": "RuCl4 + Al(C2H5)3 → Ru(C2H5)Cl3 + Al(C2H5)2Cl", "what": "Exchange of ligands in the gas: Cl on Ru changes places with C2H5 on the Al of Al(C2H5)3.", "about": "One reaction of two uncharged molecules in the gas. The first is a precursor for atomic layer or chemical vapour deposition, a fragment of one or the product of its earlier exchanges, and the other a co-reactant, etchant, by-product or radical that it may meet. Such reactions run where doses overlap, and are only analogues of those on a surface. The reaction was listed by rule, so the same pair may react faster in another way, and its molecules may never have been made. Each is taken as a monomer, though some, such as BH3 and many of Al's, dimerise. Formulas show which atoms are joined, and no multiple bonds.", "method": {"program": "PySCF 2.15.1, in Gaussian basis sets with density fitting. Elements beyond Kr have scalar-relativistic core potentials, and lighter ones no relativity.", "search": "The learned potential OrbMol-v2 searched each molecule's shapes, conformers and spins. It sought the path from random guesses with the bonds half made, and by drawing the free molecules together, and followed each saddle down on both sides. Isomers of one complex are taken to interconvert freely.", "structures": "The lowest few forms of each molecule and the lowest path's saddles were relaxed in ωB97X-D3(BJ), in def2-TZVP with def2-SVP on C and H. So were that path's intermediates, and the reactants' complex and the deepest one where the potential binds them by over 34 kJ/mol, in one whole spin. That functional also gave the harmonic vibrations (by finite differences), the dipoles, the Mayer bond orders and the Hirshfeld charges, whose free atoms are spherical, spin-restricted Hartree–Fock ones. A structure that is marked as repeated is ωB97X-V's instead, as are its vibrations.", "energies": "Single points on those structures in def2-TZVPD, with no counterpoise correction. ωB97M-V is the main method, and each molecule has the spin that is lowest in it. Open shells are unrestricted, and so is a singlet saddle, pair's complex or molecule with a partly filled d shell, where ωB97X-D3(BJ) finds that lower. Those states were tested for stability only in that functional, from which the others start. The d⁰ molecules of Cr, Ru and Os were tested too, unless a doubt says otherwise, but are taken as open shells only where all four functionals prefer that by 8 kJ/mol or more, since exact exchange favours it. Other singlet molecules are restricted and untested. r²SCAN has no exact exchange, and usually puts barriers too low. Spin–orbit coupling is left out, but for the levels of free O, OH and halogen atoms, which are from separate first-order PBE0 runs in our DFT code.", "CCSD(T)": "On restricted Hartree–Fock orbitals with a frozen core, in def2-TZVPP, plus MP2's change on going to def2-QZVPP. It isn't extrapolated to a complete basis. Transition metals' outer s and p shells, and the d shells of Ga to Br and In to I, are correlated in these valence bases with no counterpoise correction, which overbinds their saddles and complexes (by up to 26 kJ/mol, or 39%, in a few tests in MP2).", "thermal_terms": "Ideal gases at 1 bar, of rigid rotors with unscaled harmonic vibrations, each in one conformer. The entropy of modes under about 100 cm⁻¹ is damped by Grimme's formula. All the methods share these terms.", "rates": "Transition-state theory from the free reactants over each saddle, with Eckart's tunnelling. That is in series with their meeting, as hard spheres 5 Å across, and with the products' parting, by detailed balance with such a meeting (or for a single product, with its falling apart at kT/h). They're forward rates, in the limit of high pressure, with any complex in a steady state. An error of 10 kJ/mol changes one eightfold at 300 °C. The shared entropies' error can be tenfold too, and isn't in the spread."}, "known_errors": ["Against measurements on small molecules, ωB97M-V missed three of our five marks. Its reaction enthalpies are off by 7 kJ/mol on average (8%) in 27 cases with no transition metal, which passed, and by 20 (24%) in 14 with one, which missed. Its 16 rates of abstraction are off threefold on average, which passed. Its 12 other rates are off twentyfold, and their changes between like cases by 106%, which missed. The worst are its only two of transition metals: Ti(NMe2)4 with NH3 is ten million times too slow, for no known reason, and Fe(CO)4 with H2, which changes spin, 20,000 times too fast. Its 20 activation energies are off by 7 kJ/mol (42%), which missed. In that order CCSD(T), which lacks that Ti case, is off by 6%, 16%, elevenfold, eightfold and 21%. Four more cases have no calculated rate. Nearly all the rates are of silanes and germanes, and none is of Mo, W, Ru, Rh or Ir, nor of an exchange between centres, a silylation, an addition to an oxo or a transfer of O.", "In 47 random cases with a rate, most of them small, a separate search from other random starts gave one over ten times higher in 1 (2%), by 300,000 times, and over ten times lower in 2.", "DFT refines only the potential's lowest saddle for a stage, unless that fails. "], "molecules": {"RuCl4": {"spin": "singlet", "other_spins_over_it_kJ_mol": {"quintet": {"ωB97M-V": 25.2, "PW6B95-D3(BJ)": 20.9, "PBE0-D3(BJ)": 6.1, "r²SCAN-D4": -11.8}, "triplet": {"ωB97M-V": 33.0, "PW6B95-D3(BJ)": 28.4, "PBE0-D3(BJ)": 22.0, "r²SCAN-D4": 18.0}}, "reacting_bonds": ["Ru–Cl 2.16 Å, order 1.10"], "charges_e": ["Ru +0.51"], "dipole_D": 0.01, "symmetry_number": 12}, "Al(C2H5)3": {"spin": "singlet", "reacting_bonds": ["Al–C 1.96 Å, order 1.03"], "charges_e": ["Al +0.57"], "dipole_D": 0.0, "symmetry_number": 3}, "Ru(C2H5)Cl3": {"spin": "singlet", "other_spins_over_it_kJ_mol": {"triplet": {"ωB97M-V": 4.6, "PW6B95-D3(BJ)": 2.0, "PBE0-D3(BJ)": -4.0, "r²SCAN-D4": -6.9}}, "reacting_bonds": ["Ru–C 1.98 Å, order 1.07"], "charges_e": ["Ru +0.50"], "dipole_D": 3.15, "symmetry_number": 1}, "Al(C2H5)2Cl": {"spin": "singlet", "reacting_bonds": ["Al–Cl 2.11 Å, order 1.14"], "charges_e": ["Al +0.56"], "dipole_D": 2.16, "symmetry_number": 2}}, "reaction_enthalpy_at_298_K_kJ_mol": {"ωB97M-V": -164.9, "PW6B95-D3(BJ)": -158.8, "PBE0-D3(BJ)": -159.9, "r²SCAN-D4": -155.4, "CCSD(T)": -169.2, "range": "13.8 kJ/mol, 9% of their mean size", "signs": "agree"}, "of_which_zero_point_kJ_mol": 3.4, "reaction_entropy_at_298_K_J_mol_K": 14.6, "ωB97M-V_reaction_free_energy_at_1_bar_kJ_mol": {"100 °C": -170.7, "200 °C": -172.7, "300 °C": -174.8, "400 °C": -176.9}, "paths": [{"whole_spin": "singlet", "tries": 184, "path": "The lowest found. A lower one may exist.", "stages": [{"repeated": "So it was repeated in ωB97X-V, which gave any structure and vibrations here.", "saddle_between": "the reactants' complex and an intermediate with both the old and the new bonds, by descents in DFT", "imaginary_mode_cm-1": "61i", "enthalpy_over_the_free_reactants_at_298_K_kJ_mol": {"ωB97M-V": -36.1, "PW6B95-D3(BJ)": -41.3, "PBE0-D3(BJ)": -38.1, "r²SCAN-D4": -38.3, "range": "5.2 kJ/mol, 14% of their mean size", "signs": "agree"}, "of_which_zero_point_kJ_mol": 2.3, "entropy_at_298_K_J_mol_K": -180.0, "parting": ["Ru–Cl 2.20 Å, order 0.97", "Al–C 1.98 Å, order 1.00"], "forming": ["Ru–C 3.42 Å, order 0.04", "Al–Cl 2.67 Å, order 0.23"], "charge_on_the_first_reactants_atoms_e": 0.22, "structure_Å": "Ru 0.00 0.00 0.00; Cl -1.31 1.14 -1.29; Cl -0.99 -1.11 1.62; Cl 0.67 -1.65 -1.25; Cl 1.84 0.96 0.58; Al -1.00 0.76 3.52; C -2.51 -0.05 4.50; H -2.87 0.71 5.22; H -3.36 -0.20 3.81; C -2.20 -1.35 5.25; H -3.07 -1.75 5.81; H -1.38 -1.22 5.98; H -1.88 -2.16 4.56; C 0.84 0.56 4.21; H 0.79 0.91 5.26; H 1.50 1.30 3.70; C 1.49 -0.83 4.17; H 1.66 -1.17 3.13; H 2.47 -0.85 4.68; H 0.85 -1.59 4.65; C -1.40 2.20 2.22; H -1.11 3.15 2.71; H -0.71 2.18 1.34; C -2.86 2.27 1.75; H -3.04 3.09 1.03; H -3.18 1.33 1.26; H -3.54 2.43 2.60"}], "lowest_complexes_found": [{"what": "the products' complex", "enthalpy_over_the_free_reactants_at_298_K_kJ_mol": {"ωB97M-V": -271.9, "PW6B95-D3(BJ)": -262.9, "PBE0-D3(BJ)": -256.4, "r²SCAN-D4": -244.5, "range": "27.4 kJ/mol, 11% of their mean size", "signs": "agree"}, "entropy_at_298_K_J_mol_K": -202.8, "parting": ["Ru–Cl 2.49 Å, order 0.54", "Al–C 4.27 Å, order 0.00"], "forming": ["Ru–C 2.00 Å, order 1.02", "Al–Cl 2.25 Å, order 0.66"], "other_bonds_between_the_two": ["Ru–C 2.32 Å, order 0.29", "Ru–H 1.85 Å, order 0.26", "Cl–Al 2.32 Å, order 0.55"], "charge_on_the_first_reactants_atoms_e": -0.19}]}], "rates": {"°C": [100, 200, 300, 400], "log10_rate_constant_cm3_per_molecule_and_s": {"ωB97M-V": [-10.8, -11.7, -12.3, -12.7], "PW6B95-D3(BJ)": [-10.2, -11.2, -11.8, -12.3], "PBE0-D3(BJ)": [-10.6, -11.5, -12.1, -12.5], "r²SCAN-D4": [-10.6, -11.5, -12.1, -12.5], "range": [0.6, 0.5, 0.5, 0.4]}, "ωB97M-V_log10_chance_per_collision": [-1.2, -2.2, -2.8, -3.2], "ωB97M-V_limited_at_300_°C_by": "a saddle", "ωB97M-V_tunnelling_factor_at_the_highest_saddle": [1.0, 1.0, 1.0, 1.0]}, "doubts": ["Some of these results are doubtful; see the notes after them."], "notes_on_the_results": {"doubts": ["RuCl4 is lower as a quintet in r²SCAN-D4 (12 kJ/mol), but every method's values are for the singlet.", "Ru(C2H5)Cl3 is lower as a triplet in PBE0-D3(BJ) (4 kJ/mol) and r²SCAN-D4 (7 kJ/mol), but every method's values are for the singlet.", "In DFT the singlet path stops at an intermediate, and the rest of the way wasn't followed, so a higher saddle may have been missed.", "Its highest saddle lies below the free reactants in electronic energy, where transition-state theory overstates the rate. No barrier was sought on the way into the complex before it."]}, "run_times": ["search over shapes, conformers and spins, with the learned potential OrbMol-v2, 4 runs (5 to 22 atoms): 31 to 98 s each on 4 vCPUs (AMD EPYC).", "ωB97X-D3(BJ) relaxations and vibrations, and single points in four functionals, in PySCF (5 atoms): 3,400 s on 16 vCPUs (AMD EPYC).", "ωB97X-D3(BJ) relaxations and vibrations, and single points in four functionals, in PySCF, 3 runs (11 to 22 atoms): 462 to 2,797 s each on 8 vCPUs (AMD EPYC, Intel Xeon).", "search for a reaction's path, with the learned potential OrbMol-v2, 2 runs (27 atoms): 1,126 to 1,171 s each on 16 vCPUs (AMD EPYC).", "ωB97X-D3(BJ) saddle search and vibrations, and single points in four functionals, in PySCF (27 atoms): 53,288 s on 16 vCPUs (AMD EPYC).", "ωB97X-V saddle search and vibrations, and single points in four functionals, in PySCF (27 atoms): 13,228 s on 32 vCPUs (AMD EPYC).", "ωB97X-D3(BJ) relaxation of a complex, its vibrations, and single points in four functionals, in PySCF (27 atoms): 5,762 s on 16 vCPUs (AMD EPYC).", "CCSD(T) in a triple-zeta basis, and MP2 in that and a quadruple-zeta one, in PySCF (5 atoms): 392 s on 8 vCPUs (AMD EPYC).", "CCSD(T) in a triple-zeta basis, and MP2 in that and a quadruple-zeta one, in PySCF (22 atoms): 1,993 s on 32 vCPUs (AMD EPYC).", "CCSD(T) in a triple-zeta basis, and MP2 in that and a quadruple-zeta one, in PySCF, 2 runs (11 to 16 atoms): 795 to 2,228 s each on 16 vCPUs (AMD EPYC)."]}